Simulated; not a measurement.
{"film": "amorphous InGaZnO₄ (cooled at 3 K/ps)", "defect": "an oxygen vacancy", "series": "Oxygen vacancies in amorphous InGaZnO₄ (cooled at 3 K/ps), from site to site", "method": "Plane-wave PAW DFT in our DFT code, at the one k-point (¼, ¼, ¼) and at the film's own fixed lattice. r²SCAN found the structures, with the middle of a smooth cutoff at 330 eV in the searches and then at 540 eV. HSE06, DD-PBE0 and HISS are single points at those structures, at 510 eV. DD-PBE0 has 1/ε∞ = 0.275 of exact exchange, by the film's calculated ε∞, and HISS is a double range-separated hybrid. An even number of electrons was relaxed without spin, and then tested for a lower magnetic state in r²SCAN, but in the hybrids only at saddles with a narrow gap. \"HSE06, relaxed\" is no single point, but has each structure converged again in HSE06. At each charge DFT relaxed starting structures about the site, and for a full shell that stayed there a learned potential proposed more. The lowest form at the site was taken, which needn't be the lowest in the cell. Where hops were searched, it then settled, step by step, into any lower minimum that it reaches with its electrons kept, either over less than 0.2 eV or, if that minimum is no hop away, by a way no higher than its lowest hop. Values are for the settled form unless they say otherwise. A vacancy lies at that O site of the perfect film which is left over when all O are matched to those by the least movement, so it can move while trapped electrons stay on some of the same metals. An ionised one often settles at another site, and its main level then includes that move. Annealing, which wasn't done, would let an ionised one find lower sites and the glass close up further about it, and so raise its levels. A hop moves an O or H by over 1.5 Å to another site, or changes what an H is bonded to. It keeps any trapped electrons at every minimum and saddle on its way, and in r²SCAN has a barrier back of at least 0.15 eV. Its barrier is r²SCAN's highest saddle over the start, with no zero-point energy or correction for images. Where it has several, those within 0.1 eV of that one were tested too, and some lower ones, as where its prefactor is large. Its rate adds the waiting time over any of them that lengthens the wait by a quarter or more in some method. An untested one may still be the slowest. A rate is along that one way, and counts no time in any minimum but the start. A hop's end may fall further. A single hop may be undone, so these aren't the activation energies of diffusion. Climbing-image nudged elastic bands (NEBs) ran towards the likeliest neighbouring minima. A saddle was sought at each hump, and any that converged was relaxed down both sides, until saddles, or NEBs with no hump, joined the two ends, or a few rounds had run. The lowest hops found are given, with each sort of end in turn. Rates are from harmonic transition-state theory with quantum modes and no thermal expansion, times Skodje and Truhlar's tunnelling factor for a parabolic barrier. A prefactor is one saddle's rate divided by exp(−barrier/kT), so it includes the zero-point energy, which the barrier leaves out. Every method's rate has r²SCAN's prefactor, in which any other mode within 15 cm⁻¹ of zero counts as 15. The modes are the whole cell's, at the lower cutoff. Structures and charges are r²SCAN's. In, Ga and Zn count as bonded to O within 2.65, 2.35 and 2.5 Å, and to H within 2.45, 2.2 and 2.25. A bond to O is broken or made if it passes that by 0.15 Å on both sides. Coordinates are in Å from the O, the vacant site, the H or the middle of two H.", "film's_making": "The film is modelled by 8 cubic, periodic and stoichiometric cells of 168 atoms, with no surface and no hydrogen of their own. A learned potential cooled each from a melt, at 3 K/ps from 1,900 to 700 K, at no pressure. r²SCAN relaxed the cells to zero pressure, though a cube keeps a shear stress of about 1 GPa, and aged them: it put a vacancy (neutral, and +2) or a proton at each O, or a hydride beside each metal atom, relaxed, undid that and relaxed again, and kept any form that was over 0.04 eV lower with no O–O or metal–metal bond. A wider search can still find lower ones. A sputtered or ALD film isn't made so, and its structure may differ.", "known_errors": "At 34 sites r²SCAN's search was repeated with twice the effort and another seed. Of their 50 lowest barriers, 37 stayed within 0.05 eV. The rest moved by a median of 24%, and three several-fold, mostly as the defect began in another form. At the full cutoff and with opposite finite differences, 12 hops' r²SCAN prefactors moved by 0.08 of a decade (root mean square; 20%), but the harmonic approximation itself wasn't tested. Converged again in cells eight times as large, in r²SCAN at the lower cutoff, 61 barriers moved by 0.10 eV (root mean square; 12% of their mean), and most where the defect rearranges the film widely. Nine more had saddles whose filled level lay over r²SCAN's conduction edge or within 0.3 eV of it, and at least four of those ionised. Even with their electrons kept at the defect, the nine fell by 25% on average (17% in HSE06 at those structures), and two by over 75%. At the same structures, 31 r²SCAN barriers differed in VASP by 0.05 eV (root mean square; 6%). Against the RPA at the same structures, 36 barriers of defects with H were on average 12% lower in r²SCAN, and 7 to 8% in HSE06 and DD-PBE0, while HISS's scattered by 12%. For 24 of bare vacancies, the root mean square difference was 5% in HSE06 and DD-PBE0, 10% in r²SCAN and 14% in HISS. ", "lab_check": "We found no measured barrier or rate that is known to be this defect's, so these values are unchecked. Models of films' anneals and transistors' drift that were built on like calculations have missed their tests against measurements.", "cell": {"atoms": "In24 Ga24 Zn24 O96", "side_Å": 12.86, "film's_density_g/cm³": 5.88}, "site": "cell 1, site 114 (InGaZn2), an O that was chosen at random, apart from its cell's others", "charges": [{"charge": "+2", "start": {"vacant_O_site_in_the_perfect_film,_which_isn't_the_chosen_one": {"its_metals_(and_how_many_O_each_has)": "Ga at 1.90 Å (4 O), Zn at 2.07 Å (5 O), Ga at 2.12 Å (5 O), In at 2.18 Å (6 O)", "Bader_charge_e": -1.33, "electron's_potential_energy_over_the_mean_at_O_eV": -0.11}}, "search": "20 relaxations at neighbouring places, 39 NEBs and 42 saddles, after pooling with another search in this cell", "hops": [{"hop": "the vacancy moves", "saddles_on_the_way": 1, "film's_change": {"furthest_move": "O by 2.02 Å", "move_over_0.5_Å": "2 O and 1 Ga", "bonds_broken": "2 In–O", "bonds_made": "1 Zn–O"}, "saddle": {"its_unstable_mode_moves_most": "O", "moving_O's_metals": "Ga at 1.81 Å (4 O), In at 2.03 Å (5 O), Zn at 2.45 Å (4 O)", "atoms_within_3.5_Å_of_the_moving_O_xyz": "O 0.00 0.00 0.00; Ga 0.03 1.75 0.43; In 1.13 -1.52 0.72; Zn 0.35 -0.95 -2.23; O -0.18 -2.37 -0.99; In -2.48 0.00 1.18; O -1.68 2.04 1.10; O 0.09 2.77 -1.08; O 1.26 2.13 1.68; O -2.97 0.50 -0.88; O 2.86 -0.55 1.64; Ga -1.99 -2.66 -0.72; O -0.38 0.33 -3.38; O -2.59 -2.08 0.89; Zn -2.51 2.33 -0.71", "imaginary_wavenumber_cm⁻¹": 142}, "end": {"metals_about_the_emptied_site": "In2GaZn"}, "end_over_the_start_eV": {"r²SCAN": 0.24, "HSE06": 0.2, "DD-PBE0": 0.19, "HISS": 0.18, "HSE06, relaxed": 0.19}, "barrier_eV": {"r²SCAN": 0.5, "HSE06": 0.5, "DD-PBE0": 0.51, "HISS": 0.51, "HSE06, relaxed": 0.5}, "barrier's_range_across_methods": {"eV": 0.01, "percent_of_their_mean": 2}, "zero-point_change_eV": 0.0, "rates": {"100 °C": {"prefactor_THz": 5.1, "log10_of_the_rate_per_second": {"r²SCAN": 5.9, "HSE06": 5.9, "DD-PBE0": 5.9, "HISS": 5.8, "HSE06, relaxed": 5.9}, "range_in_decades": 0.1}, "250 °C": {"prefactor_THz": 5.3, "log10_of_the_rate_per_second": {"r²SCAN": 7.9, "HSE06": 7.9, "DD-PBE0": 7.9, "HISS": 7.8, "HSE06, relaxed": 7.9}, "range_in_decades": 0.1}, "400 °C": {"prefactor_THz": 5.4, "log10_of_the_rate_per_second": {"r²SCAN": 9.0, "HSE06": 9.0, "DD-PBE0": 8.9, "HISS": 8.9, "HSE06, relaxed": 9.0}, "range_in_decades": 0.1}}}, {"hop": "the vacancy moves", "saddles_on_the_way": 3, "film's_change": {"furthest_move": "O by 2.34 Å", "move_over_0.5_Å": "11 O, 1 Zn, 2 Ga and 1 In", "bonds_broken": "2 In–O, 4 Ga–O and 1 Zn–O", "bonds_made": "4 In–O, 1 Ga–O and 2 Zn–O"}, "saddle": {"its_unstable_mode_moves_most": "O", "moving_O's_metals": "Ga at 1.81 Å (4 O), Zn at 1.89 Å (4 O), In at 2.19 Å (5 O)", "atoms_within_3.5_Å_of_the_moving_O_xyz": "O 0.00 0.00 0.00; Ga 1.69 0.44 0.47; Zn -1.19 -1.44 -0.31; In -1.29 1.71 -0.46; O -1.81 -0.09 -1.72; O 1.16 2.15 0.87; Ga -0.30 0.26 -3.00; O 2.55 -0.79 1.51; O -0.22 -2.98 -0.91; O 2.91 1.10 -0.90; O -2.10 2.11 1.36; O -0.22 2.90 -1.76; O -2.05 -2.50 1.23", "imaginary_wavenumber_cm⁻¹": 78}, "end": {"metals_about_the_emptied_site": "InGa2Zn"}, "end_over_the_start_eV": {"r²SCAN": 0.54, "HSE06": 0.61, "DD-PBE0": 0.6, "HISS": 0.6, "HSE06, relaxed": 0.59}, "barrier_eV": {"r²SCAN": 0.69, "HSE06": 0.73, "DD-PBE0": 0.73, "HISS": 0.77, "HSE06, relaxed": 0.72}, "barrier's_range_across_methods": {"eV": 0.08, "percent_of_their_mean": 11}, "zero-point_change_eV": -0.02, "other_saddles_that_slow_it": [{"over_r²SCAN's_highest_eV": {"r²SCAN": -0.02, "HSE06": 0.07, "DD-PBE0": 0.07, "HISS": 0.11}, "imaginary_wavenumber_cm⁻¹": 78, "zero-point_change_eV": -0.02, "prefactor_THz": {"100 °C": 72.0, "250 °C": 73.0, "400 °C": 74.0}}], "rates": {"100 °C": {"prefactor_THz": 37.0, "log10_of_the_rate_per_second": {"r²SCAN": 4.1, "HSE06": 3.0, "DD-PBE0": 2.9, "HISS": 2.0, "HSE06, relaxed": 3.1}, "range_in_decades": 2.1}, "250 °C": {"prefactor_THz": 38.0, "log10_of_the_rate_per_second": {"r²SCAN": 6.8, "HSE06": 6.0, "DD-PBE0": 6.0, "HISS": 5.4, "HSE06, relaxed": 6.1}, "range_in_decades": 1.4}, "400 °C": {"prefactor_THz": 39.0, "log10_of_the_rate_per_second": {"r²SCAN": 8.3, "HSE06": 7.7, "DD-PBE0": 7.7, "HISS": 7.2, "HSE06, relaxed": 7.8}, "range_in_decades": 1.1}}, "notes": ["Its rates count the other saddle given too, while the barrier and the prefactor beside them are those of r²SCAN's highest alone. A height over it is from single points at both saddles, as the search left them, with spin tested only at a narrow gap. Relaxed HSE06 takes HSE06's."]}, {"hop": "the vacancy moves", "saddles_on_the_way": 4, "at_the_highest": "a rearrangement on the way", "film's_change": {"furthest_move": "O by 2.70 Å", "move_over_0.5_Å": "5 O, 1 Ga and 3 Zn", "bonds_broken": "2 In–O, 2 Ga–O and 2 Zn–O", "bonds_made": "2 In–O, 3 Ga–O and 3 Zn–O"}, "saddle": {"its_unstable_mode_moves_most": "Ga", "moving_O's_metals": "Zn at 1.94 Å (4 O), Zn at 2.03 Å (4 O), In at 2.15 Å (6 O)", "atoms_within_3.5_Å_of_the_moving_O_xyz": "O 0.00 0.00 0.00; Zn 1.72 0.67 0.61; Zn 0.07 -0.83 -1.85; In -1.20 1.74 -0.39; Ga -1.58 -0.73 1.82; O -1.97 1.01 1.62; O -1.53 0.15 -2.34; O 2.58 -1.30 0.62; O 0.19 -2.67 -1.28; O 1.32 0.64 2.62; Zn 1.50 -1.27 2.42; Ga 1.59 -2.73 -0.09; O -0.36 -1.80 2.58; O 0.02 2.89 -1.58; O -0.41 3.19 1.20; O 2.53 2.36 0.25", "imaginary_wavenumber_cm⁻¹": 75}, "end": {"metals_about_the_emptied_site": "In2Ga"}, "end_over_the_start_eV": {"r²SCAN": -0.22, "HSE06": -0.15, "DD-PBE0": -0.14, "HISS": -0.05, "HSE06, relaxed": -0.17}, "barrier_eV": {"r²SCAN": 0.72, "HSE06": 0.89, "DD-PBE0": 0.91, "HISS": 1.02, "HSE06, relaxed": 0.87}, "barrier's_range_across_methods": {"eV": 0.3, "percent_of_their_mean": 34}, "zero-point_change_eV": -0.05, "other_saddles_that_slow_it": [{"over_r²SCAN's_highest_eV": {"r²SCAN": -0.01, "HSE06": -0.03, "DD-PBE0": -0.03, "HISS": -0.01}, "imaginary_wavenumber_cm⁻¹": 55, "zero-point_change_eV": -0.04, "prefactor_THz": {"100 °C": 90.0, "250 °C": 80.0, "400 °C": 77.0}}, {"over_r²SCAN's_highest_eV": {"r²SCAN": -0.03, "HSE06": -0.16, "DD-PBE0": -0.18, "HISS": -0.25}, "imaginary_wavenumber_cm⁻¹": 78, "zero-point_change_eV": -0.02, "prefactor_THz": {"100 °C": 37.0, "250 °C": 38.0, "400 °C": 39.0}}], "rates": {"100 °C": {"prefactor_THz": 240.0, "log10_of_the_rate_per_second": {"r²SCAN": 3.9, "HSE06": 2.1, "DD-PBE0": 1.8, "HISS": 0.1, "HSE06, relaxed": 2.3}, "range_in_decades": 3.8}, "250 °C": {"prefactor_THz": 210.0, "log10_of_the_rate_per_second": {"r²SCAN": 6.6, "HSE06": 5.4, "DD-PBE0": 5.2, "HISS": 4.0, "HSE06, relaxed": 5.5}, "range_in_decades": 2.6}, "400 °C": {"prefactor_THz": 200.0, "log10_of_the_rate_per_second": {"r²SCAN": 8.1, "HSE06": 7.2, "DD-PBE0": 7.0, "HISS": 6.2, "HSE06, relaxed": 7.3}, "range_in_decades": 2.0}}, "notes": ["Its rates count the other saddles given too, while the barrier and the prefactor beside them are those of r²SCAN's highest alone. A height over it is from single points at both saddles, as the search left them, with spin tested only at a narrow gap. Relaxed HSE06 takes HSE06's."]}]}, {"charge": "0", "start": {"vacant_O_site_in_the_perfect_film": {"its_metals_(and_how_many_O_each_has)": "Ga at 1.91 Å (5 O), Zn at 1.99 Å (4 O), In at 2.07 Å (5 O), Zn at 2.33 Å (5 O)", "Bader_charge_e": -1.28, "electron's_potential_energy_over_the_mean_at_O_eV": -0.01}, "trapped_electrons": {"of_the_highest_filled_level": "In with 3 O has 28% (and gains 0.91 e), Ga with 4 O has 8% (and gains 0.23 e)", "closest_of_those_metals": "In–Ga at 2.97 Å, against 3.57 in the perfect film"}}, "search": "15 relaxations at neighbouring places, 18 NEBs and 17 saddles", "ionising": "It can give electrons to the conduction band. In r²SCAN the lowest such way found has its top 0.58 eV over the start. That is only an upper bound, and has no rate, since the band lies well over its true edge at this k-point. That way is lower than any hop that was found at this charge, so in r²SCAN it would probably ionise first.", "hops": [{"hop": "the vacancy moves", "saddles_on_the_way": 1, "film's_change": {"furthest_move": "O by 2.85 Å", "move_over_0.5_Å": "2 O and 1 Zn", "bonds_broken": "3 In–O and 1 Ga–O", "bonds_made": "2 In–O, 1 Ga–O and 1 Zn–O"}, "saddle": {"its_unstable_mode_moves_most": "O", "moving_O's_metals": "Zn at 1.93 Å (4 O), In at 2.22 Å (5 O), In at 2.32 Å (4 O)", "atoms_within_3.5_Å_of_the_moving_O_xyz": "O 0.00 0.00 0.00; Zn 1.92 -0.08 0.24; In -1.66 0.47 1.40; In 0.54 -0.63 -2.17; Ga 0.33 -2.39 0.90; O -1.41 -1.80 1.23; O -0.06 1.67 -2.11; O 1.70 -1.48 1.77; Zn -2.36 -1.55 -0.52; O -0.47 0.22 3.24; O -2.57 -0.40 -2.03; In -0.87 3.21 -0.75; O 3.24 1.22 0.47", "imaginary_wavenumber_cm⁻¹": 162}, "end": {"trapped_electrons": {"of_the_highest_filled_level": "In with 4 O has 21% (and gains 0.65 e), In with 4 O has 17% (and gains 0.47 e)", "closest_of_those_metals": "In–In at 2.90 Å, against 3.45 in the perfect film"}, "metals_about_the_emptied_site": "In2Zn"}, "end_over_the_start_eV": {"r²SCAN": 0.0, "HSE06": -0.05, "DD-PBE0": -0.07, "HISS": -0.1, "HSE06, relaxed": -0.05}, "barrier_eV": {"r²SCAN": 1.94, "HSE06": 2.09, "DD-PBE0": 2.21, "HISS": 2.42}, "barrier's_range_across_methods": {"eV": 0.48, "percent_of_their_mean": 22}, "zero-point_change_eV": -0.01, "rates": {"100 °C": {"prefactor_THz": 2.1, "log10_of_the_rate_per_second": {"DD-PBE0": -17.5}}, "250 °C": {"prefactor_THz": 2.1, "log10_of_the_rate_per_second": {"DD-PBE0": -8.9}}, "400 °C": {"prefactor_THz": 2.1, "log10_of_the_rate_per_second": {"DD-PBE0": -4.2}}}, "notes": ["At the saddle, in r²SCAN, HSE06, HISS and relaxed HSE06, the highest filled level lies over the conduction edge or within 0.3 eV of it, so in a larger cell the band may take its electrons.", "At the saddle, relaxing in HSE06 led to another structure, with a move of 0.6 Å, so that has no value."]}]}], "note_on_the_runs": "A run of rough relaxations has up to four, with the time of all and the steps of the longest.", "run_times": ["rough r²SCAN relaxations of a search, in our DFT code, 11 runs (167 atoms): 134 to 541 s each on 8 vCPUs (AMD EPYC).", "rough r²SCAN bands, with their saddles and descents, in our DFT code, 57 runs (167 atoms): 167 to 1,681 s each on 8 vCPUs (AMD EPYC, AMD EPYC 9755).", "a rough r²SCAN saddle and its descents, in our DFT code, 2 runs (167 atoms): 258 to 294 s each on 4 vCPUs (AMD EPYC).", "r²SCAN saddle search and single point, in our DFT code, 5 runs (167 atoms): 257 to 389 s each on 8 vCPUs (AMD EPYC, AMD EPYC 9755).", "single points in HSE06, DD-PBE0, HISS, with the search for lower states, in our DFT code, 2 runs (167 atoms): 38 to 52 s each on one H100.", "HSE06 saddle search and single point, in our DFT code (167 atoms): 25 s on one H100.", "r²SCAN relaxation and single point, in our DFT code, 4 runs (167 atoms): 163 to 222 s each on 8 vCPUs (AMD EPYC).", "HSE06 relaxation and single point, in our DFT code (167 atoms): 22 s on one H100.", "the whole cell's rough r²SCAN force constants, by finite differences, in our DFT code, 4 runs (167 atoms): 166 to 205 s each on one H100.", "single points in HSE06, DD-PBE0, HISS, with the search for lower states, in our DFT code, 6 runs (167 atoms): 36 to 128 s each on one H200.", "HSE06 saddle search and single point, in our DFT code, 3 runs (167 atoms): 25 to 134 s each on one H200.", "HSE06 relaxation and single point, in our DFT code, 3 runs (167 atoms): 21 to 25 s each on one H200.", "the whole cell's rough r²SCAN force constants, by finite differences, in our DFT code, 4 runs (167 atoms): 167 to 175 s each on one H200.", "single points in r²SCAN, HSE06, DD-PBE0, HISS, with the search for lower states, in our DFT code, 4 runs (167 atoms): 40 to 47 s each on one H100."]}